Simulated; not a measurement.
{"formula": "NbRhSe4", "space_group": "Pmn2_1", "property": "orbital make-up of the electronic states", "method": {"name": "r²SCAN+rVV10, with Löwdin's projections of the states", "program": "our DFT code", "known_error": "In our tests on 61 crystals, our DFT code and VASP agreed within 0.05 eV on a centre and 1 point on a share nine times in ten, but another choice of orbitals often changes a share by 10 to 60% of itself, and typically moves a centre by 0.1 eV, or by 0.3 for an early metal's d and 0.7 for a metal's p."}, "notes": ["Our DFT code projects the states on free atoms' orbitals, made orthogonal by Löwdin's method, and our own script averages over energy, so counts and shares are approximate.", "A shell's centre is the mean energy of the middle 80% of its filled states, over all its element's atoms, and its marks are the means around their 10% and 90% points. Its count includes its share of the bonds, so a formally empty shell has one too.", "Energies are from the valence-band top, and states are counted down to −12 eV, or −17 for Nb 4d and Se 4p. A shell may have gaps between its marks, so its centre is a mean and needn't be a level. Weight in a distant band can pull a mark far out, and the centre too.", "The shares of the highest filled and the lowest empty state are means over any states that are degenerate with them. Those within 0.3 eV can differ, since a flatter band nearby can outweigh that state.", "The rest of the states lies in shells that aren't named, such as most elements' outer s, or in no orbital, as between the atoms. Most metals' empty p shells aren't projected on, so their neighbours' counts and shares take in part of that weight.", "These states are calculated without spin–orbit coupling, which would split Se 4p."], "caution": "The crystal's structure or ground state is in some doubt; see the notes after the results.", "values": {"filled_shells": {"Rh 4d": {"electrons_per_atom": 7.9, "centre_eV": -3.29, "lower_mark_eV": -5.4, "upper_mark_eV": -1.4}, "Nb 4d": {"electrons_per_atom": 4.0, "centre_eV": null, "lower_mark_eV": null, "upper_mark_eV": -1.2}, "Se 4p": {"electrons_per_atom": 4.3, "centre_eV": -3.29, "lower_mark_eV": -5.5, "upper_mark_eV": -1.1}}, "shares_within_0.3_eV_of_the_valence_band_top_percent": {"Se 4p": 76, "Nb 4d": 15, "Rh 4d": 6, "the rest": 3}, "shares_within_0.3_eV_of_the_conduction_band_bottom_percent": {"Nb 4d": 62, "Se 4p": 29, "Rh 4d": 4, "the rest": 5}, "shares_of_the_highest_filled_state_percent": {"Se 4p": 93, "Nb 4d": 3, "Rh 4d": 3, "the rest": 2}, "shares_of_the_lowest_empty_state_percent": {"Nb 4d": 66, "Se 4p": 24, "Rh 4d": 4, "the rest": 5}}, "structure": {"cell": {"a": 3.58, "b": 11.828, "c": 12.318}, "sites": [["Rh", "2a", 0, 0.032, 0], ["Rh", "2a", 0, 0.2455, 0.4954], ["Nb", "2a", 0, 0.5511, 1.0017], ["Nb", "2a", 0, 0.7637, 0.496], ["Se", "2a", 0, 0.0627, 0.394], ["Se", "2a", 0, 0.1821, 0.8564], ["Se", "2a", 0, 0.3485, 0.1109], ["Se", "2a", 0, 0.394, 0.6412], ["Se", "2a", 0, 0.5614, 0.3887], ["Se", "2a", 0, 0.6967, 0.8606], ["Se", "2a", 0, 0.8492, 0.1008], ["Se", "2a", 0, 0.9117, 0.6353]], "relaxed_in": "r²SCAN+rVV10", "starting_structure": "a guess, made by putting other elements into another crystal's structure, and relaxing or resizing it with learned potentials"}, "ground_state": {"method": "r²SCAN+rVV10", "program": "our DFT code", "energy_above_hull_meV_per_atom": 0, "magnetic_order": "none"}, "notes_on_the_results": {"notes": ["Part of Nb 4d lies far down, among the s bands, which pull its lower mark down to −8.8 eV, and can pull its centre too, which comes out at −3.38 eV, so neither is given as a value.", "The remaining notes are on the crystal's structure and ground state.", "In r²SCAN+rVV10, a gap as narrow as this crystal's is often half the real one, or less."]}, "run_times": {"this_property": ["Our DFT code, r²SCAN+rVV10 single point with density of states (24 atoms, 90 k-points, 400-point k-mesh for the density of states): 5.6 min on 16 vCPUs (Intel Xeon)."]}}